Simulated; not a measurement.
{"series": "The size of Ag on a site of Si in crystals with a gap, at the charge -1", "what_changes": "the host", "about": "These values are gathered from the members' own records, and the series may have further members that aren't given here. A pair of members is compared in the methods that have both. The methods disagree on it if two put it in opposite orders, each by more than any stated margin, and it's otherwise too close to tell if one is within that margin. Signs are counted likewise. A percentage is null where the mean size is within the margin. Agreement between methods doesn't show that they're right.", "quantities": [{"quantity": "the relaxation volume with the Fermi level tied to the valence band's edge, in Å³", "methods_and_checks": ["Plane-wave PAW DFT, from supercells' stresses, with each method on its own lattice. Against measurements, and as a share of their mean size, HSE06 missed the volumes of 12 dopants in Si, Ge, GaAs and diamond by 20% on average, the pressure shifts of 16 levels in Si, Ge, GaAs and InP by 19%, and the traceless dipoles of 6 defects in Si and diamond by 26%, with every clear sign right. Most of those levels' shifts are largely the band's own. No other host was checked, and so no oxide or nitride."], "members": [{"member": "3C-SiC", "HSE06": 9.1, "DD-r²SCAN": 9.3, "r²SCAN": 9.1}, {"member": "4H-SiC", "HSE06": 9.2, "DD-r²SCAN": 9.3, "r²SCAN": 9.2}, {"member": "SiGe ordered as zinc blende", "HSE06": 7.4, "DD-r²SCAN": 7.0, "r²SCAN": 6.8}, {"member": "silicon", "HSE06": 3.5, "DD-r²SCAN": 3.3, "r²SCAN": 3.4}, {"member": "α-quartz", "note": "This volume probably depends on the supercell."}, {"member": "β-Si3N4", "HSE06": 12.7, "DD-r²SCAN": 12.5, "r²SCAN": 13.1}]}]}